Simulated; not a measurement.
{"series": "Wet etching by H₂O₂ with HCl, as an oxidant, with 3 further water molecules: Ge–GeH₃, with H or OH on the centre", "what_changes": "the number of OH groups on the centre", "about": "These values are gathered from the members' own records, and the series may have further members that aren't given here. A pair of members is compared in the methods that have both. The methods disagree on it if two put it in opposite orders, each by more than any stated margin, and it's otherwise too close to tell if one is within that margin. Signs are counted likewise. A percentage is null where the mean size is within the margin. Agreement between methods doesn't show that they're right.", "quantities": [{"quantity": "the free-energy barrier at 25 °C, in kJ/mol, as the largest rise from the separate reactants, their complex or an intermediate", "methods_and_checks": ["Each cluster is a free molecule, whose name gives the bond that breaks after a dash, or as atoms 1 and 2 of its SMILES, and one step's rate isn't a film's etch rate. The functionals' values are def2-TZVPD single points by PySCF 2.15.1, in SMD water unless another continuum is named, on B3LYP-D4's structures, which a learned potential proposed, and with B3LYP-D4's vibrations. Any CCSD(T) is Psi4 1.11's DLPNO, with MP2's correction to the basis limit and ωB97M-V's solvation. The separate reactants are the cluster alone, and the etchant with its waters, each at 1 mol/L but for water, which is pure. Every method's barrier is along the path whose top is the lowest found by ωB97M-V, though it may start from a minimum beside that path, and every method's highest free energy is on that same path, which needn't be the lowest by the other methods. These calculations missed their check against measurements. ωB97M-V's barriers are 13 kJ/mol (17%) off on average for molecules in water, and order 49 of 53 clearly different pairs rightly, but its differences are about as far off as the measured ones are large. Against films' etch rates it's 27 kJ/mol (30%) off for Si, Ge and their compounds, and 44 (54%) too low for metals' oxides. It orders only 24 of 35 clear pairs of films rightly, and wrongly makes nitride faster than silica in dilute HF, and Ge slower than Si in H₂O₂.", "In our oxidations by peroxides, ωB97M-V is on average 14 kJ/mol (about 12% of the barrier) above CCSD(T) at 100 highest saddles whose O–O is over 1.7 Å, by up to 49, but on average level with it at 292 shorter ones. So a barrier with a long O–O is probably too high, and its choice between two mechanisms with unlike O–O lengths is unreliable.", "The products' complex is the lowest oxidised form that was found, which may lie further steps beyond the last saddle.", "The etchant's parts start together, and the cost of bringing them together from a dilute bath is left out."], "members": [{"member": "GeH₃–GeH₃", "note": "Oxidation in one step. Its zero leaves out the coming together of Cl⁻, H₃O⁺ and H₂O₂ from a dilute bath, whose free energy is +42 kJ/mol by ωB97M-V at 1 mol/L, from three waters round each.", "ωB97M-V": 152.8, "PBE0-D3(BJ)": 135.1, "r²SCAN-D4": 99.0, "LC-ωPBE-D3(BJ)": 180.0, "ωB97M-V in C-PCM": 151.8}, {"member": "GeH₂(OH)–GeH₃", "note": "Oxidation in several steps. Its zero leaves out the coming together of Cl⁻, H₃O⁺ and H₂O₂ from a dilute bath, whose free energy is +42 kJ/mol by ωB97M-V at 1 mol/L, from three waters round each.", "ωB97M-V": 113.3, "PBE0-D3(BJ)": 100.7, "r²SCAN-D4": 68.1, "LC-ωPBE-D3(BJ)": 139.0, "ωB97M-V in C-PCM": 111.0}, {"member": "GeH(OH)₂–GeH₃", "note": "Oxidation in several steps. Its zero leaves out the coming together of Cl⁻, H₃O⁺ and H₂O₂ from a dilute bath, whose free energy is +42 kJ/mol by ωB97M-V at 1 mol/L, from three waters round each. Its record lists a doubt.", "ωB97M-V": 141.0, "PBE0-D3(BJ)": 116.0, "r²SCAN-D4": 73.2, "LC-ωPBE-D3(BJ)": 168.1, "ωB97M-V in C-PCM": 140.4}, {"member": "Ge(OH)₃–GeH₃", "note": "Oxidation in several steps. Its zero leaves out the coming together of Cl⁻, H₃O⁺ and H₂O₂ from a dilute bath, whose free energy is +42 kJ/mol by ωB97M-V at 1 mol/L, from three waters round each. Its record lists a doubt.", "ωB97M-V": 110.4, "ωB97M-V in C-PCM": 102.5}]}, {"quantity": "the path's highest free energy above the separate reactants at 25 °C, in kJ/mol", "methods_and_checks": ["Each cluster is a free molecule, whose name gives the bond that breaks after a dash, or as atoms 1 and 2 of its SMILES, and one step's rate isn't a film's etch rate. The functionals' values are def2-TZVPD single points by PySCF 2.15.1, in SMD water unless another continuum is named, on B3LYP-D4's structures, which a learned potential proposed, and with B3LYP-D4's vibrations. Any CCSD(T) is Psi4 1.11's DLPNO, with MP2's correction to the basis limit and ωB97M-V's solvation. The separate reactants are the cluster alone, and the etchant with its waters, each at 1 mol/L but for water, which is pure. Every method's barrier is along the path whose top is the lowest found by ωB97M-V, though it may start from a minimum beside that path, and every method's highest free energy is on that same path, which needn't be the lowest by the other methods. These calculations missed their check against measurements. ωB97M-V's barriers are 13 kJ/mol (17%) off on average for molecules in water, and order 49 of 53 clearly different pairs rightly, but its differences are about as far off as the measured ones are large. Against films' etch rates it's 27 kJ/mol (30%) off for Si, Ge and their compounds, and 44 (54%) too low for metals' oxides. It orders only 24 of 35 clear pairs of films rightly, and wrongly makes nitride faster than silica in dilute HF, and Ge slower than Si in H₂O₂.", "In our oxidations by peroxides, ωB97M-V is on average 14 kJ/mol (about 12% of the barrier) above CCSD(T) at 100 highest saddles whose O–O is over 1.7 Å, by up to 49, but on average level with it at 292 shorter ones. So a barrier with a long O–O is probably too high, and its choice between two mechanisms with unlike O–O lengths is unreliable.", "The products' complex is the lowest oxidised form that was found, which may lie further steps beyond the last saddle.", "The etchant's parts start together, and the cost of bringing them together from a dilute bath is left out."], "members": [{"member": "GeH₃–GeH₃", "ωB97M-V": 152.8, "PBE0-D3(BJ)": 135.1, "r²SCAN-D4": 99.0, "LC-ωPBE-D3(BJ)": 180.0, "ωB97M-V in C-PCM": 151.8}, {"member": "GeH₂(OH)–GeH₃", "ωB97M-V": 109.3, "PBE0-D3(BJ)": 100.7, "r²SCAN-D4": 68.1, "LC-ωPBE-D3(BJ)": 138.6, "ωB97M-V in C-PCM": 104.4}, {"member": "GeH(OH)₂–GeH₃", "ωB97M-V": 141.0, "PBE0-D3(BJ)": 116.0, "r²SCAN-D4": 73.2, "LC-ωPBE-D3(BJ)": 168.1, "ωB97M-V in C-PCM": 140.4}, {"member": "Ge(OH)₃–GeH₃", "ωB97M-V": 110.4, "ωB97M-V in C-PCM": 102.5}]}]}